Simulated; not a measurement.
{"material": "F-43m BN(100) on Pbca PdS₂(001)", "family": "junctions of semiconductors and insulators", "design": {"substrate": "PdS2", "film": "BN F-43m", "fit": 1}, "method": "One abrupt interface between two stoichiometric slabs in vacuum, at 0 K, with the film strained to the substrate. Each crystal was relaxed beforehand in r²SCAN+rVV10 in VASP. The learned potential PET-MAD ranked its faces and endings, and with D3 chose the arrangement, and but for a ferromagnet set the film's thinning and inner displacements and each slab's far face, which DFT holds as they are. r²SCAN+rVV10 in our DFT code (PAW, 480 eV, dipole correction) relaxed up to 6 Å on each side of the interface, and the same atoms of each slab alone, for up to three pairs of endings. The values are those of the pair with the highest work of separation less what its two cuts cost in the potential. Band edges are those of the unstrained bulk crystals in HSE06, plus any spin–orbit shift from r²SCAN in VASP, lined up by the atoms' potentials in each slab's middle, and followed to the interface along any field there.", "check_against_measurements": {"summary": "The valence offsets were compared with published measurements on 103 pairs, whatever face was measured, and the conduction offsets on 40, many of them derived from measured gaps. They were 0.91 and 0.93 eV off (root mean square). Half of the valence offsets were within 0.38 eV, but 19 missed by over 1 eV, and the worst by 3.9 eV. Sorted afterwards, those with a face that is said to be made neutral by a partly filled plane, or with a warning of a field, did no better than predicting no change, and those with a gap of over 6 eV were about 1.2 eV off. The work and the dipole are unchecked. About a fifth of the library was added after this comparison: most of its magnets, ordered alloys and semimetals, every crystal of over 24 atoms, and those with Pr, Nd or a noble gas.", "properties": {"valence offset": {"bar": "missed, with a mean error in a change of 0.92 eV, against a bar of 0.35 and 1.76 for predicting no change", "least_change_taken_as_resolved": "0.95 eV"}, "conduction offset": {"bar": "missed, with a mean error in a change of 0.70 eV, against a bar of 0.35 and 1.42 for predicting no change", "least_change_taken_as_resolved": "0.95 eV"}}}, "known_limit": "Where a line on other endings gives only their values, their warnings weren't printed. Such an ending may have a field, charge in its bands, next to no gap or rearranged atoms, as about half of those in a test of junctions did. Our DFT code often warns that a k-mesh, which is shifted off Γ, lacks the crystal's symmetry. For 107 bulk crystals with that warning, the HSE06 gaps were within 0.1 eV of VASP's. Its effect on the slabs is untested.", "warnings": ["BN's bare levels, and so the dipole, are those of its partly filled plane, and may be far from a real surface's.", "Nothing tests whether the two crystals would react, or whether this interface could be grown. Other faces, endings or oxygen contents can give very different values."], "substrate": {"formula": "PdS2", "space_group": "Pbca", "lattice_lengths_A": [5.48, 5.559, 7.543], "face": "(001)", "cells_in_the_ending": 1, "outer_planes_before_relaxing": "S₂, Pd₂ at 0.6 Å, S₂ at 1.2 Å", "hse06_gap_eV": 0.91, "spin_orbit_coupling_included": true, "bare_ionisation_energy_eV": 5.36, "bare_electron_affinity_eV": 4.45}, "film": {"formula": "BN", "space_group": "F-43m", "lattice_lengths_A": [3.611, 3.611, 3.611], "face": "(100)", "cells_in_the_ending": 2, "outer_planes_before_relaxing": "B, N₂ at 0.9 Å, B₂ at 1.8 Å, N₂ at 2.7 Å", "hse06_gap_eV": 5.79, "spin_orbit_coupling_included": false, "bare_ionisation_energy_eV": 5.85, "bare_electron_affinity_eV": 0.05}, "fit": "10 cells of BN(100) on 2 of PdS₂(001), with [02-1] along [110], in 60.9 Å² and 232 atoms; the film is strained by −2.6% and −4.0% in the plane and +1.5% along its normal", "values": {"valence_offset_eV": -0.79, "conduction_offset_eV": 4.09, "work_of_separation_J_per_m2": 1.0, "shortest_distance_across_A": 1.84, "interface_dipole_eV": -0.3, "alignment": "straddling (type I), with the lower conduction edge in PdS₂ and the higher valence edge in PdS₂"}, "standard_errors": {}, "definitions": {"valence_offset_eV": "The film's valence edge less the substrate's.", "conduction_offset_eV": "The film's conduction edge less the substrate's.", "work_of_separation_J_per_m2": "The energy to part the interface into two relaxed slabs, with the film still strained.", "shortest_distance_across_A": "The shortest distance between an atom of the substrate and one of the film.", "interface_dipole_eV": "How far joining raises the film's levels against the substrate's, from where a common vacuum level puts them."}, "search": ["the learned potential PET-MAD, with D3's dispersion, relaxed 32 placings of 2 pairs of endings, and has a work of separation of 1.24 J/m² for this one", "PdS₂ ends, before relaxing and in one cell of its face, in S₂, Pd₂ at 0.6 Å, S₂ at 1.2 Å", "BN(100) is made neutral by a partly filled outer plane, and ends, before relaxing and in 2 cells of its face, in B, N₂ at 0.9 Å, B₂ at 1.8 Å, N₂ at 2.7 Å"], "other_endings": ["in the same DFT with BN ending in N, B₂ at 0.9 Å, N₂ at 1.8 Å, B₂ at 2.7 Å, which ranks 0.33 J/m² behind: valence offset −3.86 eV, conduction offset +1.02 eV, dipole +0.99 eV and work of separation 0.33 J/m²"], "bonding": "shortest distance across 1.84 Å (B–S, the film's atom first); contacts within 1.17 times their covalent radii and 0.7 Å of both atoms' shortest: B–S 4.9 per nm² at 1.84–1.98 Å, B–Pd 3.3 per nm² at 2.48–2.49 Å", "structure": {"cell_A": [[5.48, 5.559, 0.0], [-5.48, 5.559, 0.0], [0.0, 0.0, 50.4]], "symbols": "S S Pd Pd S S S S Pd Pd S S S S Pd Pd S S S S Pd Pd S S S S Pd Pd S S S S Pd Pd S S S S Pd Pd S S S S Pd Pd S S S S Pd Pd S S S S Pd Pd S S S S Pd Pd S S S S Pd Pd S S B N N B B N N B B N N B B N N B B N N B B N N B B N N B B N N B B N N B B N N B B N N B B N N B B N N B B N N B B N N B B N N B B N N B B N N B B N N B B N N B B N N B B N N B B N N B B N N B B N N B B N N B B N N B B N N B B N N B B N N B B N N B B N N B B N N B B N N B B N N B B N N B B N N B B N N B B N N B B N N B", "substrate_atoms": 72, "positions_from_the_learned_potential_A": [[-0.57, 10.48, 7.35], [-2.17, 7.71, 7.35], [-2.73, 5.54, 8.0], [-0.01, 2.76, 8.0], [0.58, 0.6, 8.59], [2.16, 3.38, 8.59], [-2.16, 6.17, 11.1], [-0.58, 8.95, 11.1], [0.0, 0.0, 11.7], [-2.74, 8.34, 11.7], [2.17, 4.95, 12.32], [0.57, 2.17, 12.32], [-0.57, 10.51, 14.86], [-2.17, 7.73, 14.86], [-2.74, 5.56, 15.48], [0.0, 2.78, 15.48], [0.57, 0.61, 16.09], [2.17, 3.39, 16.09], [-2.17, 6.17, 18.63], [-0.57, 8.95, 18.63], [0.0, 0.0, 19.25], [-2.74, 8.34, 19.25], [2.17, 4.95, 19.86], [0.57, 2.17, 19.86], [-0.57, 10.51, 22.4], [-2.17, 7.73, 22.4], [-2.74, 5.56, 23.01], [0.0, 2.78, 22.99], [0.58, 0.63, 23.61], [2.15, 3.4, 23.61], [-2.17, 6.21, 26.16], [-0.56, 9.01, 26.05], [-0.04, 0.06, 26.57], [2.77, 2.84, 26.64], [2.11, 4.97, 27.27], [0.73, 2.1, 27.3], [-0.57, 4.93, 7.35], [3.31, 7.71, 7.35], [2.75, 5.54, 8.0], [-0.01, 8.32, 8.0], [0.58, 6.16, 8.59], [-3.32, 3.38, 8.59], [3.32, 6.17, 11.1], [-0.58, 3.39, 11.1], [0.0, 5.56, 11.7], [2.74, 8.34, 11.7], [-3.31, 4.95, 12.32], [0.57, 7.73, 12.32], [-0.57, 4.95, 14.86], [3.31, 7.73, 14.86], [2.74, 5.56, 15.48], [-0.0, 8.34, 15.48], [0.57, 6.17, 16.09], [-3.31, 3.39, 16.09], [3.31, 6.17, 18.63], [-0.57, 3.39, 18.63], [0.0, 5.56, 19.25], [2.74, 8.34, 19.25], [-3.31, 4.95, 19.86], [0.57, 7.73, 19.86], [-0.57, 4.95, 22.4], [3.31, 7.73, 22.4], [2.74, 5.56, 23.0], [0.0, 8.34, 23.02], [0.58, 6.17, 23.64], [-3.31, 3.39, 23.65], [3.28, 6.34, 26.23], [-0.61, 3.55, 26.5], [-0.14, 5.69, 27.14], [-2.7, 2.91, 27.09], [-3.44, 5.13, 27.4], [0.55, 7.94, 27.47], [-2.02, 7.92, 43.05], [-0.39, 4.6, 42.63], [-1.47, 6.8, 42.64], [0.72, 5.14, 41.71], [-0.38, 7.37, 41.71], [0.16, 6.25, 40.79], [-2.02, 5.15, 40.79], [-2.02, 7.92, 39.87], [-0.93, 5.7, 39.87], [-0.38, 4.59, 38.97], [-1.48, 6.81, 38.97], [0.72, 5.14, 38.05], [-0.38, 7.37, 38.05], [0.17, 6.25, 37.14], [-2.02, 5.14, 37.14], [-2.02, 7.92, 36.22], [-0.93, 5.7, 36.22], [-0.38, 4.59, 35.3], [-1.48, 6.81, 35.3], [-2.57, 6.25, 34.39], [-0.38, 7.37, 34.39], [0.17, 6.25, 33.47], [-2.02, 5.14, 33.47], [-2.03, 7.92, 32.55], [-0.93, 5.7, 32.55], [-0.37, 4.58, 31.65], [-1.5, 6.81, 31.65], [-2.59, 6.25, 30.69], [-0.4, 7.36, 30.73], [0.15, 6.25, 29.86], [-2.01, 5.14, 29.83], [-0.9, 5.65, 29.23], [1.26, 6.81, 43.05], [2.9, 3.49, 42.63], [1.82, 5.69, 42.64], [-1.48, 9.59, 41.71], [2.91, 6.26, 41.71], [3.45, 5.14, 40.79], [1.27, 4.04, 40.79], [1.27, 6.81, 39.87], [2.36, 4.59, 39.87], [2.91, 3.48, 38.97], [1.81, 5.7, 38.97], [-1.48, 9.59, 38.05], [2.91, 6.25, 38.05], [3.46, 5.14, 37.14], [1.26, 4.03, 37.14], [1.26, 6.81, 36.22], [2.36, 4.59, 36.22], [2.91, 3.48, 35.3], [1.81, 5.7, 35.3], [0.72, 5.14, 34.39], [2.91, 6.25, 34.39], [3.46, 5.14, 33.47], [1.26, 4.03, 33.47], [1.27, 6.81, 32.55], [2.36, 4.59, 32.55], [2.91, 3.47, 31.66], [1.82, 5.71, 31.65], [0.74, 5.14, 30.71], [2.93, 6.26, 30.72], [3.49, 5.15, 29.86], [1.33, 4.07, 29.81], [2.39, 4.69, 29.13], [-3.12, 4.59, 43.05], [4.0, 6.82, 42.63], [-2.57, 3.46, 42.64], [-0.38, 1.81, 41.71], [-1.48, 4.03, 41.71], [-0.94, 2.92, 40.79], [2.37, 7.37, 40.79], [-3.12, 4.59, 39.87], [-2.02, 2.36, 39.87], [4.0, 6.81, 38.97], [-2.57, 3.48, 38.97], [-0.38, 1.81, 38.05], [-1.48, 4.03, 38.05], [-0.93, 2.92, 37.14], [2.36, 7.37, 37.14], [-3.12, 4.59, 36.22], [-2.02, 2.36, 36.22], [4.0, 6.81, 35.3], [-2.57, 3.48, 35.3], [1.81, 8.48, 34.39], [-1.48, 4.03, 34.39], [-0.93, 2.92, 33.47], [2.36, 7.37, 33.47], [-3.12, 4.59, 32.55], [-2.02, 2.37, 32.55], [4.01, 6.81, 31.66], [-2.58, 3.49, 31.65], [1.8, 8.48, 30.71], [-1.47, 4.03, 30.71], [-0.93, 2.92, 29.82], [2.38, 7.37, 29.83], [-2.06, 2.45, 29.21], [0.17, 3.48, 43.05], [-3.67, 5.71, 42.63], [0.72, 2.35, 42.64], [-2.57, 6.25, 41.71], [1.81, 2.92, 41.71], [-3.13, 7.36, 40.79], [0.18, 0.7, 40.79], [0.17, 3.48, 39.87], [-4.21, 6.81, 39.87], [-3.67, 5.7, 38.97], [0.72, 2.36, 38.97], [-2.57, 6.25, 38.05], [1.81, 2.92, 38.05], [-3.12, 7.37, 37.14], [0.17, 0.7, 37.14], [0.17, 3.48, 36.22], [-4.22, 6.81, 36.22], [-3.67, 5.7, 35.3], [0.72, 2.36, 35.3], [-0.38, 1.81, 34.39], [1.81, 2.92, 34.39], [-3.12, 7.37, 33.47], [0.17, 0.7, 33.47], [0.17, 3.47, 32.55], [-4.22, 6.81, 32.54], [-3.67, 5.68, 31.64], [0.72, 2.38, 31.64], [-0.38, 1.81, 30.71], [1.83, 2.93, 30.69], [-3.17, 7.34, 29.82], [0.19, 0.71, 29.85], [1.19, 1.36, 29.11], [4.55, 5.7, 43.05], [0.71, 7.93, 42.63], [-0.38, 10.13, 42.64], [1.81, 8.48, 41.71], [-4.76, 5.14, 41.71], [1.26, 9.59, 40.79], [-0.92, 8.48, 40.79], [4.55, 5.7, 39.87], [0.17, 9.03, 39.87], [0.72, 7.92, 38.97], [-0.38, 10.15, 38.97], [1.81, 8.48, 38.05], [-4.76, 5.14, 38.05], [1.26, 9.59, 37.14], [-0.93, 8.48, 37.14], [4.55, 5.7, 36.22], [0.17, 9.03, 36.22], [0.72, 7.92, 35.3], [-0.38, 10.15, 35.3], [-1.48, 9.59, 34.39], [-4.76, 5.14, 34.39], [1.26, 9.59, 33.47], [-0.93, 8.48, 33.47], [4.56, 5.7, 32.56], [0.17, 9.04, 32.55], [0.71, 7.91, 31.65], [-0.38, 10.15, 31.66], [-1.47, 9.59, 30.72], [-4.78, 5.13, 30.69], [1.19, 9.56, 29.81], [-0.95, 8.48, 29.86], [0.18, 8.85, 29.15]], "relaxed_positions_A": [[-0.57, 10.48, 7.35], [-2.17, 7.71, 7.35], [-2.73, 5.54, 8.0], [-0.01, 2.76, 8.0], [0.58, 0.6, 8.59], [2.16, 3.38, 8.59], [-2.16, 6.17, 11.1], [-0.58, 8.95, 11.1], [0.0, 0.0, 11.7], [-2.74, 8.34, 11.7], [2.17, 4.95, 12.32], [0.57, 2.17, 12.32], [-0.57, 10.51, 14.86], [-2.17, 7.73, 14.86], [-2.74, 5.56, 15.48], [0.0, 2.78, 15.48], [0.57, 0.61, 16.09], [2.17, 3.39, 16.09], [-2.17, 6.17, 18.63], [-0.57, 8.95, 18.63], [0.0, 0.0, 19.25], [-2.74, 8.34, 19.25], [2.17, 4.95, 19.86], [0.57, 2.17, 19.86], [-0.57, 10.51, 22.4], [-2.17, 7.73, 22.4], [-2.74, 5.56, 23.02], [-0.01, 2.79, 23.05], [0.57, 0.61, 23.65], [2.17, 3.39, 23.65], [-2.15, 6.23, 26.08], [-0.48, 8.99, 26.06], [0.08, 0.02, 26.64], [2.83, 2.82, 26.66], [2.14, 4.96, 27.27], [0.79, 2.07, 27.44], [-0.57, 4.93, 7.35], [3.31, 7.71, 7.35], [2.75, 5.54, 8.0], [-0.01, 8.32, 8.0], [0.58, 6.16, 8.59], [-3.32, 3.38, 8.59], [3.32, 6.17, 11.1], [-0.58, 3.39, 11.1], [0.0, 5.56, 11.7], [2.74, 8.34, 11.7], [-3.31, 4.95, 12.32], [0.57, 7.73, 12.32], [-0.57, 4.95, 14.86], [3.31, 7.73, 14.86], [2.74, 5.56, 15.48], [0.0, 8.34, 15.48], [0.57, 6.17, 16.09], [-3.31, 3.39, 16.09], [3.31, 6.17, 18.63], [-0.57, 3.39, 18.63], [0.0, 5.56, 19.25], [2.74, 8.34, 19.25], [-3.31, 4.95, 19.86], [0.57, 7.73, 19.86], [-0.57, 4.95, 22.4], [3.31, 7.73, 22.4], [2.74, 5.56, 23.02], [0.0, 8.34, 22.99], [0.58, 6.17, 23.63], [-3.33, 3.39, 23.62], [3.39, 6.31, 26.24], [-0.83, 3.79, 25.82], [-0.09, 5.69, 26.91], [-2.66, 2.91, 26.92], [-3.31, 5.07, 27.41], [0.64, 7.87, 27.47], [-1.92, 7.86, 43.09], [-0.29, 4.54, 42.68], [-1.37, 6.74, 42.68], [0.82, 5.08, 41.76], [-0.28, 7.31, 41.76], [0.26, 6.19, 40.84], [-1.92, 5.09, 40.84], [-1.92, 7.86, 39.92], [-0.83, 5.64, 39.92], [-0.28, 4.53, 39.02], [-1.37, 6.75, 39.02], [0.82, 5.08, 38.1], [-0.28, 7.31, 38.1], [0.27, 6.2, 37.18], [-1.92, 5.08, 37.18], [-1.92, 7.86, 36.26], [-0.83, 5.64, 36.26], [-0.28, 4.53, 35.35], [-1.37, 6.75, 35.35], [-2.47, 6.2, 34.43], [-0.28, 7.31, 34.43], [0.27, 6.2, 33.52], [-1.92, 5.08, 33.52], [-1.93, 7.86, 32.6], [-0.83, 5.64, 32.6], [-0.26, 4.52, 31.68], [-1.4, 6.75, 31.69], [-2.5, 6.19, 30.75], [-0.31, 7.3, 30.78], [0.25, 6.19, 29.88], [-1.92, 5.09, 29.85], [-0.8, 5.6, 29.29], [1.36, 6.75, 43.09], [3.0, 3.43, 42.68], [1.92, 5.63, 42.68], [-1.37, 9.53, 41.76], [3.01, 6.2, 41.76], [3.55, 5.08, 40.84], [1.37, 3.98, 40.84], [1.37, 6.75, 39.92], [2.46, 4.53, 39.92], [3.01, 3.42, 39.02], [1.91, 5.64, 39.02], [-1.37, 9.53, 38.1], [3.01, 6.2, 38.1], [3.56, 5.08, 37.18], [1.37, 3.97, 37.18], [1.37, 6.75, 36.26], [2.46, 4.53, 36.26], [3.01, 3.42, 35.35], [1.91, 5.64, 35.35], [0.82, 5.08, 34.43], [3.01, 6.2, 34.43], [3.56, 5.08, 33.52], [1.37, 3.97, 33.52], [1.36, 6.76, 32.6], [2.46, 4.53, 32.6], [3.01, 3.42, 31.7], [1.93, 5.66, 31.69], [0.85, 5.09, 30.76], [3.03, 6.21, 30.75], [3.61, 5.1, 29.87], [1.46, 4.02, 29.85], [2.49, 4.66, 29.14], [-3.02, 4.53, 43.09], [4.1, 6.76, 42.68], [-2.47, 3.4, 42.68], [-0.28, 1.75, 41.76], [-1.38, 3.97, 41.76], [-0.83, 2.86, 40.84], [2.47, 7.31, 40.84], [-3.02, 4.53, 39.92], [-1.92, 2.3, 39.92], [4.11, 6.75, 39.02], [-2.47, 3.42, 39.02], [-0.28, 1.75, 38.1], [-1.37, 3.97, 38.1], [-0.83, 2.86, 37.18], [2.46, 7.31, 37.18], [-3.02, 4.53, 36.26], [-1.92, 2.3, 36.26], [4.11, 6.75, 35.35], [-2.47, 3.42, 35.35], [1.91, 8.42, 34.43], [-1.37, 3.97, 34.43], [-0.83, 2.86, 33.52], [2.46, 7.31, 33.52], [-3.02, 4.52, 32.6], [-1.92, 2.31, 32.59], [4.12, 6.76, 31.68], [-2.48, 3.42, 31.68], [1.9, 8.42, 30.74], [-1.37, 3.98, 30.76], [-0.83, 2.87, 29.85], [2.48, 7.32, 29.84], [-1.95, 2.38, 29.26], [0.27, 3.42, 43.09], [-3.57, 5.65, 42.68], [0.82, 2.29, 42.68], [-2.47, 6.2, 41.76], [1.91, 2.86, 41.76], [-3.03, 7.3, 40.84], [0.28, 0.64, 40.84], [0.27, 3.42, 39.92], [-4.11, 6.75, 39.92], [-3.57, 5.64, 39.02], [0.82, 2.3, 39.02], [-2.47, 6.2, 38.1], [1.91, 2.86, 38.1], [-3.02, 7.31, 37.18], [0.27, 0.64, 37.18], [0.27, 3.42, 36.26], [-4.11, 6.75, 36.26], [-3.57, 5.64, 35.35], [0.82, 2.3, 35.35], [-0.28, 1.75, 34.43], [1.91, 2.86, 34.43], [-3.02, 7.31, 33.52], [0.27, 0.64, 33.52], [0.27, 3.42, 32.6], [-4.12, 6.75, 32.59], [-3.57, 5.62, 31.69], [0.82, 2.32, 31.69], [-0.27, 1.76, 30.75], [1.92, 2.89, 30.75], [-3.1, 7.27, 29.89], [0.34, 0.67, 29.89], [1.31, 1.31, 29.04], [4.65, 5.64, 43.09], [0.81, 7.87, 42.68], [-0.27, 10.07, 42.68], [1.91, 8.42, 41.76], [-4.66, 5.08, 41.76], [1.36, 9.53, 40.84], [-0.82, 8.42, 40.84], [4.65, 5.64, 39.92], [0.27, 8.98, 39.92], [0.82, 7.86, 39.02], [-0.28, 10.09, 39.02], [1.91, 8.42, 38.1], [-4.66, 5.08, 38.1], [1.37, 9.53, 37.18], [-0.83, 8.42, 37.18], [4.65, 5.64, 36.26], [0.27, 8.98, 36.26], [0.82, 7.86, 35.35], [-0.28, 10.09, 35.35], [-1.37, 9.53, 34.43], [-4.66, 5.08, 34.43], [1.37, 9.53, 33.52], [-0.83, 8.42, 33.52], [4.66, 5.64, 32.6], [0.27, 8.98, 32.6], [0.81, 7.86, 31.68], [-0.28, 10.09, 31.69], [-1.37, 9.53, 30.76], [-4.67, 5.07, 30.73], [1.27, 9.49, 29.83], [-0.89, 8.4, 29.88], [0.26, 8.78, 29.18]], "largest_force_eV_per_A": 0.171}, "run_times": ["structure search with the learned potential PET-MAD and D3 (232 atoms): 754 s on 16 vCPUs (AMD EPYC).", "r²SCAN+rVV10 potentials and edges of a bulk crystal in our DFT code, 2 runs (2 to 12 atoms): 5 s each on 16 vCPUs (AMD EPYC).", "HSE06 band edges of a bulk crystal in our DFT code, 2 runs (2 to 12 atoms): 6 to 8 s each on 16 vCPUs (AMD EPYC).", "r²SCAN+rVV10 relaxation of a slab in our DFT code, 5 runs (72 to 232 atoms): 43 to 835 s each on 16 vCPUs (AMD EPYC).", "r²SCAN+rVV10 single point of a slab in our DFT code, 5 runs (72 to 232 atoms): 62 to 366 s each on 16 vCPUs (AMD EPYC, Intel Xeon)."]}